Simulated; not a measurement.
{"formula": "KSeF5", "space_group": "Pnma", "property": "orbital make-up of the electronic states", "method": {"name": "r²SCAN, with Löwdin's projections of the states", "program": "our DFT code", "known_error": "In our tests on 61 crystals, our DFT code and VASP agreed within 0.05 eV on a centre and 1 point on a share nine times in ten, but another choice of orbitals often changes a share by 10 to 60% of itself, and typically moves a centre by 0.1 eV, or by 0.3 for an early metal's d and 0.7 for a metal's p."}, "notes": ["Our DFT code projects the states on free atoms' orbitals, made orthogonal by Löwdin's method, and our own script averages over energy, so counts and shares are approximate.", "A shell's centre is the mean energy of the middle 80% of its filled states, over all its element's atoms, and its marks are the means around their 10% and 90% points. Its count includes its share of the bonds, so a formally empty shell has one too.", "What a shell has below the lowest energy that is counted, as in the 2s bands of N, O and F, is left out, so its count can be short.", "Energies are from the valence-band top, and states are counted down to −12 eV, or −17 for K 3p. A shell may have gaps between its marks, so its centre is a mean and needn't be a level. Weight in a distant band can pull a mark far out, and the centre too.", "The shares of the highest filled and the lowest empty state are means over any states that are degenerate with them. Those within 0.3 eV can differ, since a flatter band nearby can outweigh that state.", "The rest of the states lies in shells that aren't named, such as most elements' outer s, or in no orbital, as between the atoms. Most metals' empty p shells aren't projected on, so their neighbours' counts and shares take in part of that weight.", "These states are calculated without spin–orbit coupling, which would split Se 4p.", "The remaining notes are on the crystal's structure and ground state.", "The gap of a halide in r²SCAN is typically 25 to 35% too narrow, by our tests."], "caution": "The crystal's structure or ground state is in some doubt; see the notes after the results.", "values": {"filled_shells": {"K 3p": {"electrons_per_atom": 6.0, "centre_eV": -10.17, "lower_mark_eV": -10.2, "upper_mark_eV": -10.1}, "Se 4p": {"electrons_per_atom": 1.7, "centre_eV": -5.47, "lower_mark_eV": -6.1, "upper_mark_eV": -1.1}, "F 2p": {"electrons_per_atom": 5.5, "centre_eV": -2.82, "lower_mark_eV": -5.7, "upper_mark_eV": -1.4}}, "shares_within_0.3_eV_of_the_valence_band_top_percent": {"F 2p": 69, "Se 4p": 11, "the rest": 20}, "shares_within_0.3_eV_of_the_conduction_band_bottom_percent": {"Se 4p": 54, "F 2p": 28, "the rest": 18}, "shares_of_the_highest_filled_state_percent": {"F 2p": 68, "Se 4p": 12, "the rest": 20}, "shares_of_the_lowest_empty_state_percent": {"Se 4p": 55, "F 2p": 27, "the rest": 18}}, "structure": {"cell": {"a": 9.703, "b": 5.914, "c": 7.526}, "sites": [["K", "4c", 0.1611, 0.25, 0.1376], ["Se", "4c", 0.0847, 0.25, 0.6426], ["F", "4c", 0.2572, 0.25, 0.7053], ["F", "8d", 0.0689, 0.0279, 0.8172], ["F", "8d", 0.1449, 0.0305, 0.4807]], "relaxed_in": "r²SCAN", "starting_structure": "a guess, made by putting other elements into another crystal's structure, and relaxing or resizing it with learned potentials"}, "ground_state": {"method": "r²SCAN", "program": "our DFT code", "energy_above_hull_meV_per_atom": 0, "magnetic_order": "none"}, "notes_on_the_results": {"notes": ["The highest energy at which K 3p holds most of the states is −10.10 eV, and the next band begins 3.75 eV above that.", "The remaining notes are on the crystal's structure and ground state.", "Learned potentials relaxed some other structures of this formula and put them higher, and DFT didn't calculate them, so one may still be lower."]}, "run_times": {"this_property": ["Our DFT code, r²SCAN single point with density of states (28 atoms, 60 k-points, 480-point k-mesh for the density of states): 70 s on 16 vCPUs (Intel Xeon)."]}}